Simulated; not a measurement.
{"material": "amorphous Si₅₆Y₄₄ oxynitride with 16% N", "family": "silicate, aluminate and oxynitride glasses", "design": {"Al": 0, "Mg": 0, "Sr": 0, "La": 0, "Y": 44, "Sc": 0, "Ta": 0, "Ti": 0, "nitrogen": 16}, "nominal_atomic_percent": {"Si": 21.15, "Y": 16.61, "O": 52.28, "N": 9.96}, "method": "One small cell of this glass, which a learned potential quenched from the melt. r²SCAN in the DFT code relaxed the atoms without spin, in a cell whose volume the potential had set, and HSE06 was run on the result. A gap lies between a cell's highest filled and lowest empty levels at Γ, so tail and defect states count. The formation energy is from the elements' crystals and O₂ and N₂ molecules, with no correction. The quench is many orders of magnitude faster than any real melt's, and the glass has no hydrogen or pores, so a deposited film may be denser or lighter. This composition may crystallise, unmix or lose nitrogen when it is really melted.", "check_against_measurements": "None of these values has been checked against measurements.", "atoms_in_the_cell": {"N": 8, "O": 40, "Si": 17, "Y": 12}, "shows_crystalline_order": false, "formation_energy_ev_per_atom": -2.959, "r2scan_gap_ev": 4.105, "hse06_gap_ev": 5.032, "relaxation": {"converged": true, "steps": 9, "energy_change_ev": -0.097, "largest_force_left_ev_per_angstrom": 0.055}, "structure_from_the_learned_potential": {"cubic_cell_side_angstrom": 10.067, "positions_angstrom": {"N": [[9.222, 8.737, 2.936], [4.205, 4.51, 9.851], [6.36, 5.194, 1.574], [9.321, 9.903, 0.43], [7.401, 7.69, 1.001], [9.66, 9.984, 7.587], [8.818, 7.782, 5.679], [3.389, 4.548, 2.43]], "O": [[2.677, 5.801, 7.896], [5.564, 2.935, 1.702], [2.138, 4.008, 4.858], [9.71, 1.526, 3.375], [0.352, 6.488, 3.965], [0.293, 9.8, 4.99], [4.792, 10.011, 7.809], [1.914, 0.464, 2.455], [7.097, 3.909, 8.699], [3.077, 8.534, 1.243], [4.024, 0.727, 0.647], [4.244, 2.537, 7.526], [5.347, 8.511, 5.282], [7.853, 6.423, 3.419], [1.578, 0.7, 9.392], [5.353, 5.484, 7.576], [9.176, 4.968, 9.736], [3.018, 7.578, 4.064], [7.879, 5.049, 5.913], [9.441, 2.445, 8.754], [7.5, 3.278, 3.465], [7.726, 0.283, 4.682], [4.797, 4.357, 4.902], [2.778, 0.692, 6.231], [3.703, 2.208, 3.75], [7.249, 0.235, 2.089], [8.172, 3.0, 0.927], [0.624, 3.83, 2.64], [9.997, 2.348, 6.058], [5.388, 7.273, 2.93], [1.713, 3.332, 0.482], [1.44, 5.946, 1.065], [1.084, 8.258, 9.361], [4.592, 7.163, 9.258], [1.314, 7.965, 6.713], [0.175, 5.518, 6.641], [4.377, 9.687, 3.148], [5.451, 1.267, 5.673], [8.446, 6.866, 8.037], [7.608, 1.666, 7.051]], "Si": [[9.031, 7.372, 3.998], [1.783, 4.469, 1.678], [0.053, 8.863, 6.334], [3.346, 10.014, 1.881], [4.534, 8.196, 3.952], [4.133, 5.694, 8.632], [7.058, 3.647, 1.974], [9.108, 0.124, 3.9], [6.747, 6.757, 2.239], [0.297, 9.702, 9.21], [8.184, 9.15, 1.436], [8.759, 6.245, 6.571], [4.235, 1.089, 6.746], [8.461, 3.576, 9.441], [4.744, 4.433, 1.348], [9.199, 1.63, 7.296], [3.58, 3.815, 4.022]], "Y": [[3.316, 2.374, 9.467], [9.453, 3.931, 4.514], [6.118, 3.665, 6.601], [6.845, 6.174, 9.327], [6.761, 9.634, 6.507], [2.135, 6.171, 5.679], [5.945, 1.294, 3.49], [0.251, 1.775, 1.24], [1.732, 1.549, 4.603], [0.654, 6.187, 8.872], [1.415, 7.724, 2.338], [3.33, 8.925, 9.14]]}}, "structure_relaxed_by_dft": {"cubic_cell_side_angstrom": 10.067, "positions_angstrom": {"N": [[9.211, 8.734, 2.941], [4.244, 4.491, 9.86], [6.36, 5.2, 1.584], [9.335, 9.895, 0.436], [7.433, 7.666, 0.992], [9.684, 9.98, 7.594], [8.839, 7.786, 5.69], [3.363, 4.531, 2.425]], "O": [[2.69, 5.793, 7.932], [5.561, 2.952, 1.757], [2.052, 3.989, 4.826], [9.711, 1.503, 3.351], [0.343, 6.47, 3.956], [0.294, 9.805, 5.0], [4.781, 10.05, 7.816], [1.92, 0.446, 2.475], [7.072, 3.888, 8.684], [3.083, 8.547, 1.24], [4.022, 0.772, 0.688], [4.235, 2.571, 7.484], [5.334, 8.469, 5.292], [7.832, 6.44, 3.451], [1.584, 0.689, 9.422], [5.364, 5.491, 7.587], [9.135, 4.953, 9.73], [3.015, 7.567, 4.05], [7.916, 5.047, 5.901], [9.424, 2.437, 8.752], [7.523, 3.298, 3.477], [7.712, 0.277, 4.65], [4.67, 4.467, 4.946], [2.781, 0.699, 6.247], [3.704, 2.229, 3.798], [7.186, 0.204, 2.034], [8.155, 2.989, 0.924], [0.614, 3.819, 2.59], [10.002, 2.347, 6.071], [5.38, 7.293, 2.9], [1.704, 3.371, 0.419], [1.422, 5.966, 1.067], [1.096, 8.241, 9.317], [4.617, 7.146, 9.273], [1.368, 7.987, 6.666], [0.198, 5.528, 6.65], [4.366, 9.696, 3.17], [5.446, 1.268, 5.647], [8.455, 6.848, 8.037], [7.603, 1.649, 7.047]], "Si": [[9.029, 7.373, 4.007], [1.772, 4.474, 1.645], [0.081, 8.864, 6.339], [3.353, 10.012, 1.889], [4.533, 8.189, 3.947], [4.154, 5.687, 8.652], [7.067, 3.652, 1.983], [9.122, 0.113, 3.911], [6.754, 6.764, 2.244], [0.315, 9.69, 9.217], [8.175, 9.143, 1.423], [8.778, 6.246, 6.568], [4.239, 1.112, 6.736], [8.429, 3.55, 9.432], [4.739, 4.437, 1.377], [9.19, 1.616, 7.29], [3.524, 3.828, 4.036]], "Y": [[3.334, 2.378, 9.449], [9.523, 3.953, 4.528], [6.096, 3.702, 6.573], [6.885, 6.13, 9.344], [6.746, 9.654, 6.479], [2.169, 6.165, 5.708], [5.952, 1.274, 3.452], [0.276, 1.773, 1.235], [1.749, 1.534, 4.62], [0.652, 6.148, 8.897], [1.414, 7.752, 2.355], [3.35, 8.902, 9.141]]}}, "run_times": ["a learned potential's quench at 7 K/ps in LAMMPS, 4 melts to a run, 4 runs (397 to 400 atoms): 4,588 to 5,356 s each on 4 vCPUs (AMD EPYC).", "a learned potential's quench of 6 small cells in LAMMPS (82 atoms): 295 s on 4 vCPUs (AMD EPYC).", "r²SCAN relaxation, 6 runs (77 to 82 atoms): 20 to 234 s each on 16 vCPUs (AMD EPYC, Intel Xeon).", "r²SCAN single point, 6 runs (77 to 82 atoms): 6 to 10 s each on 16 vCPUs (AMD EPYC).", "HSE06 single point, 6 runs (77 to 82 atoms): 14 to 24 s each on 16 vCPUs (AMD EPYC, Intel Xeon)."]}